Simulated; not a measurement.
{"reaction": "Sb(N(CH3)2)3 + SiH4 → Sb(N(CH3)2)2(SiH3) + HN(CH3)2", "what": "Silylation in the gas: the SiH3 of SiH4 takes the place of N(CH3)2 on Sb, and that leaves with its H.", "about": "One reaction of two uncharged molecules in the gas. The first is a precursor for atomic layer or chemical vapour deposition, a fragment of one or the product of its earlier exchanges, and the other a co-reactant, etchant, by-product or radical that it may meet. Such reactions run where doses overlap, and are only analogues of those on a surface. The reaction was listed by rule, so the same pair may react faster in another way, and its molecules may never have been made. Each is taken as a monomer, though some, such as BH3 and many of Al's, dimerise. Formulas show which atoms are joined, and no multiple bonds.", "method": {"program": "PySCF 2.15.1, in Gaussian basis sets with density fitting. Elements beyond Kr have scalar-relativistic core potentials, and lighter ones no relativity.", "search": "The learned potential OrbMol-v2 searched each molecule's shapes, conformers and spins. It sought the path from random guesses with the bonds half made, and by drawing the free molecules together, and followed each saddle down on both sides. Isomers of one complex are taken to interconvert freely.", "structures": "The lowest few forms of each molecule and the lowest path's saddles were relaxed in ωB97X-D3(BJ), in def2-TZVP with def2-SVP on C and H. So were that path's intermediates, and the reactants' complex and the deepest one where the potential binds them by over 34 kJ/mol, in one whole spin. That functional also gave the harmonic vibrations (by finite differences), the dipoles, the Mayer bond orders and the Hirshfeld charges, whose free atoms are spherical, spin-restricted Hartree–Fock ones.", "energies": "Single points on those structures in def2-TZVPD, with no counterpoise correction. ωB97M-V is the main method, and each molecule has the spin that is lowest in it. Open shells are unrestricted, and so is a singlet saddle, pair's complex or molecule with a partly filled d shell, where ωB97X-D3(BJ) finds that lower. Those states were tested for stability only in that functional, from which the others start. The d⁰ molecules of Cr, Ru and Os were tested too, unless a doubt says otherwise, but are taken as open shells only where all four functionals prefer that by 8 kJ/mol or more, since exact exchange favours it. Other singlet molecules are restricted and untested. r²SCAN has no exact exchange, and usually puts barriers too low. Spin–orbit coupling is left out, but for the levels of free O, OH and halogen atoms, which are from separate first-order PBE0 runs in our DFT code.", "thermal_terms": "Ideal gases at 1 bar, of rigid rotors with unscaled harmonic vibrations, each in one conformer. The entropy of modes under about 100 cm⁻¹ is damped by Grimme's formula. All the methods share these terms.", "rates": "Transition-state theory from the free reactants over each saddle, with Eckart's tunnelling. That is in series with their meeting, as hard spheres 5 Å across, and with the products' parting, by detailed balance with such a meeting (or for a single product, with its falling apart at kT/h). They're forward rates, in the limit of high pressure, with any complex in a steady state. An error of 10 kJ/mol changes one eightfold at 300 °C. The shared entropies' error can be tenfold too, and isn't in the spread."}, "known_errors": ["Against measurements on small molecules, ωB97M-V missed three of our five marks. Its reaction enthalpies are off by 7 kJ/mol on average (8%) in 27 cases with no transition metal, which passed, and by 20 (24%) in 14 with one, which missed. Its 16 rates of abstraction are off threefold on average, which passed. Its 12 other rates are off twentyfold, and their changes between like cases by 106%, which missed. The worst are its only two of transition metals: Ti(NMe2)4 with NH3 is ten million times too slow, for no known reason, and Fe(CO)4 with H2, which changes spin, 20,000 times too fast. Its 20 activation energies are off by 7 kJ/mol (42%), which missed. In that order CCSD(T), which lacks that Ti case, is off by 6%, 16%, elevenfold, eightfold and 21%. Four more cases have no calculated rate. Nearly all the rates are of silanes and germanes, and none is of Mo, W, Ru, Rh or Ir, nor of an exchange between centres, a silylation, an addition to an oxo or a transfer of O.", "In 47 random cases with a rate, most of them small, a separate search from other random starts gave one over ten times higher in 1 (2%), by 300,000 times, and over ten times lower in 2.", "DFT refines only the potential's lowest saddle for a stage, unless that fails. "], "molecules": {"Sb(N(CH3)2)3": {"spin": "singlet", "reacting_bonds": ["Sb–N 2.01 Å, order 0.89"], "charges_e": ["Sb +0.45"], "dipole_D": 0.31, "symmetry_number": 1}, "SiH4": {"spin": "singlet", "reacting_bonds": ["H–Si 1.48 Å, order 0.96"], "dipole_D": 0.0, "symmetry_number": 12}, "Sb(N(CH3)2)2(SiH3)": {"spin": "singlet", "reacting_bonds": ["Sb–Si 2.55 Å, order 0.99"], "charges_e": ["Sb +0.31"], "dipole_D": 1.15, "symmetry_number": 1}, "HN(CH3)2": {"spin": "singlet", "reacting_bonds": ["H–N 1.01 Å, order 0.98"], "dipole_D": 1.07, "symmetry_number": 1}}, "reaction_enthalpy_at_298_K_kJ_mol": {"ωB97M-V": 5.3, "PW6B95-D3(BJ)": -0.5, "PBE0-D3(BJ)": -7.7, "r²SCAN-D4": 3.8, "range": "13.0 kJ/mol, of values near zero", "signs": "differ"}, "of_which_zero_point_kJ_mol": 10.6, "reaction_entropy_at_298_K_J_mol_K": 44.2, "ωB97M-V_reaction_free_energy_at_1_bar_kJ_mol": {"100 °C": -11.4, "200 °C": -15.9, "300 °C": -20.5, "400 °C": -25.1}, "paths": [{"whole_spin": "singlet", "tries": 232, "path": "The lowest found. A lower one may exist.", "stages": [{"saddle_between": "the reactants' complex and the products' complex, by descents on the potential, whose saddle is like this one", "imaginary_mode_cm-1": "979i", "enthalpy_over_the_free_reactants_at_298_K_kJ_mol": {"ωB97M-V": 120.7, "PW6B95-D3(BJ)": 113.5, "PBE0-D3(BJ)": 96.7, "r²SCAN-D4": 101.5, "range": "24.0 kJ/mol, 22% of their mean size", "signs": "agree"}, "of_which_zero_point_kJ_mol": -1.7, "entropy_at_298_K_J_mol_K": -132.7, "parting": ["Sb–N 2.14 Å, order 0.67", "H–Si 1.96 Å, order 0.63"], "forming": ["Sb–Si 3.50 Å, order 0.14", "H–N 1.24 Å, order 0.43"], "charge_on_the_first_reactants_atoms_e": 0.35, "structure_Å": "Sb 0.00 0.00 0.00; C -0.32 0.78 2.89; H 0.06 -0.12 3.40; H 0.54 1.44 2.70; H -1.00 1.30 3.59; N -1.04 0.49 1.66; C -2.19 -0.37 1.90; H -1.93 -1.32 2.41; H -2.70 -0.62 0.96; H -2.92 0.15 2.54; C 1.53 2.08 -1.44; H 0.80 2.01 -2.26; H 2.28 1.27 -1.54; H 2.07 3.04 -1.51; N 0.88 1.95 -0.13; C 0.11 3.13 0.25; H -0.48 2.91 1.15; H -0.57 3.44 -0.56; H 0.80 3.97 0.46; C -2.56 1.35 -1.03; H -2.48 1.80 -0.03; H -3.58 0.90 -1.11; H -2.50 2.15 -1.79; N -1.54 0.34 -1.22; C -1.62 -0.36 -2.48; H -1.51 0.32 -3.35; H -2.59 -0.88 -2.60; H -0.82 -1.12 -2.55; Si 3.01 0.50 1.70; H 4.32 0.07 1.08; H 1.77 1.60 0.65; H 3.43 1.14 3.00; H 2.44 -0.82 2.18"}]}], "rates": {"°C": [100, 200, 300, 400], "log10_rate_constant_cm3_per_molecule_and_s": {"ωB97M-V": [-30.0, -26.3, -23.9, -22.2], "PW6B95-D3(BJ)": [-29.0, -25.5, -23.2, -21.6], "PBE0-D3(BJ)": [-26.6, -23.7, -21.7, -20.3], "r²SCAN-D4": [-27.3, -24.2, -22.2, -20.7], "range": [3.4, 2.6, 2.2, 1.9]}, "ωB97M-V_log10_chance_per_collision": [-20.6, -17.0, -14.6, -12.9], "ωB97M-V_limited_at_300_°C_by": "a saddle", "ωB97M-V_tunnelling_factor_at_the_highest_saddle": [2.0, 1.5, 1.3, 1.2]}, "run_times": ["search over shapes, conformers and spins, with the learned potential OrbMol-v2 (28 atoms): 161 s on 16 vCPUs (AMD EPYC).", "ωB97X-D3(BJ) relaxations and vibrations, and single points in four functionals, in PySCF (28 atoms): 1,837 s on 16 vCPUs (AMD EPYC).", "search over shapes, conformers and spins, with the learned potential OrbMol-v2, 3 runs (5 to 23 atoms): 13 to 113 s each on 4 vCPUs (AMD EPYC, Intel Xeon).", "ωB97X-D3(BJ) relaxations and vibrations, and single points in four functionals, in PySCF, 2 runs (5 to 10 atoms): 24 to 95 s each on 4 vCPUs (AMD EPYC).", "ωB97X-D3(BJ) relaxations and vibrations, and single points in four functionals, in PySCF (23 atoms): 2,155 s on 8 vCPUs (Intel Xeon).", "search for a reaction's path, with the learned potential OrbMol-v2, 2 runs (33 atoms): 1,651 to 2,235 s each on 16 vCPUs (AMD EPYC, Intel Xeon).", "ωB97X-D3(BJ) saddle search and vibrations, and single points in four functionals, in PySCF (33 atoms): 3,214 s on 16 vCPUs (AMD EPYC)."]}